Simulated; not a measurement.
{"property": "nucleation of a metal on a surface: a small cluster, flat against heaped", "metal": "Ta", "atoms": 5, "substrate": "Cu(111)", "series": ["Ta clusters on Cu(111), by the number of atoms", "Clusters of 5 atoms on Cu(111), by the metal", "Clusters of 5 Ta atoms, by the substrate"], "slab": "The slab was cut from the bulk crystal, and its lowest 32 atoms are held. Its cell has 64 atoms.", "method": "Plane-wave PAW DFT, with a dipole correction, a 3×3 k-mesh and 0.15 eV of Gaussian smearing, from which the energies are extrapolated to none. r²SCAN+rVV10 (cutoff 450 eV) chose the structures. RPBE (420 eV) and PBEsol (420 eV) relaxed those again wherever they give a value, with no wider search. Each of these has its own lattice constant. In the DFT code each final energy had a search for lower electronic states with collinear spins, which doesn't try every magnetic order. There is no spin–orbit, zero-point or thermal term, and no vibrations were calculated. The free atom is in each method's lowest state, which needn't be the real atom's.", "search": "The learned potentials PET-MAD-S v1.6.0 and PET-OMat-S v1.0.0 (with D3) relaxed 200 random, grown and altered starts, and any that split or came within 4.3 Å of its periodic image was dropped. r²SCAN+rVV10 at 450 eV on a 2×2 k-mesh shifted off Γ began to relax 12 of their low structures, and went on with 8, of which 3 had the full settings. A potential also chose some of the relaxations' steps, but every structure here ends on DFT's own forces (at most 0.06 eV/Å, or 0.08 in the other relaxed methods).", "definitions": "A cluster is heaped if an atom sits on top of others, or stands over 1.2 Å above one and clearly further from the slab, so an upright one counts. Any other is called flat, and can be tilted, puckered or even three-dimensional. Either may be a saddle. One under which a bond of the slab has parted counts apart, as reacted. Reactions, alloying and defects weren't searched for. But for their difference, the energies are of the lower of flat and heaped, and a positive binding is a gain.", "known_errors": "This method missed our own marks against measurements. In r²SCAN+rVV10, dimers' binding on metals had a median error of 47% (0.09 eV; always guessing the measured median gives 34%), too strong in 6 of 14, with the right sign in 10 of 11 changes over 0.1 eV. Lone atoms' binding, nearly all on metals, had a median error of 26% (0.53 eV; always guessing the measured median gives 15%), too strong in 21 of 26, with the right sign in 48 of 62 changes over 0.1 eV. Whether the flat cluster of six is the lower gave the observed wetting in 50 of 59 pairs, and wrongly said 'wets' in 9 and 'does not wet' in 0, while guessing that metals alone are wetted gets 50. No nitride, silica or passivated face was among these. A search of twice the effort from another seed, on 25 random pairs of this sort, ended over 0.1 eV lower for 8 of 129 structures and as much higher for 1 (by at most 1.2 eV, or 11% of that one's binding against free atoms). It found 6 forms that the first hadn't, and missed 3. With a denser mesh (and a metal one layer thicker) or a wider sheet, the binding per atom of 12 clusters of four against free atoms moved by at most 0.09 eV (2%). Heaped less flat moved by at most 0.11 eV (10% of its mean size), but for one case whose new search missed the lowest heap, by 2.0 eV.", "doubts": ["Some of these results are doubtful; see the notes after them."], "energies_eV": {"heaped less flat, for the whole cluster (positive if flat is lower)": {"r²SCAN+rVV10": -0.24, "RPBE": -0.63, "PBEsol": -0.24}, "binding per atom, against lone adatoms": {"r²SCAN+rVV10": 2.23, "RPBE": 2.31, "PBEsol": 2.4}, "binding of the last atom, against a lone adatom": {"r²SCAN+rVV10": 2.77, "RPBE": 3.04, "PBEsol": 2.9}, "energy per atom over the bulk metal": {"r²SCAN+rVV10": 2.0, "RPBE": 1.84, "PBEsol": 1.95}, "binding per atom, against free atoms": {"r²SCAN+rVV10": 6.31, "RPBE": 5.64, "PBEsol": 6.98}, "binding against two clusters, of 3 and 2 atoms": {"r²SCAN+rVV10": 3.34, "RPBE": 3.45, "PBEsol": 3.37}}, "agreement_on_the_sign": {"heaped less flat, for the whole cluster (positive if flat is lower)": "all 3 methods agree", "binding per atom, against lone adatoms": "all 3 methods agree"}, "structures_in_r²SCAN+rVV10": {"surface_cell_ang": [[10.07, 0.0], [5.04, 8.72]], "flat": {"shape": "planar", "raised_atoms": 0, "distances_between_neighbours_ang": [2.51, 2.51, 2.55, 2.56, 2.56, 2.77, 2.77], "each_atom's_nearest_in_the_slab_ang": ["Cu 2.54, Cu 2.57, Cu 2.58", "Cu 2.65, Cu 2.68, Cu 2.69", "Cu 2.69, Cu 2.69, Cu 2.83", "Cu 2.65, Cu 2.68, Cu 2.69", "Cu 2.54, Cu 2.57, Cu 2.58"], "heights_over_the_clean_slab's_highest_atom_but_H_ang": [2.06, 2.23, 2.29, 2.23, 2.06], "largest_move_of_a_slab_atom_but_H_ang": 0.17, "bader_charge_e": 1.7, "atoms'_Hirshfeld_moments_muB": [0.7, 0.1, 0.3, 0.1, 0.7], "moment_of_the_cell_muB": 2.0, "work_function_eV": 3.8, "binding_within_the_cluster_lifted_off_and_frozen_eV": 18.26, "binding_of_that_frozen_cluster_to_the_slab_eV": 13.04, "distance_to_its_periodic_image_ang": 5.0, "atoms_from_its_middle_ang": ["Ta -2.53 -0.80 -0.12", "Ta -1.27 1.36 0.06", "Ta 0.00 -1.10 0.12", "Ta 1.27 1.36 0.06", "Ta 2.53 -0.81 -0.12"], "nearest_slab_atoms_ang": ["Cu -2.56 0.65 -2.20", "Cu 2.56 0.65 -2.20", "Cu 1.28 -1.64 -2.19", "Cu -1.28 -1.64 -2.19", "Cu 3.81 -1.61 -2.21", "Cu -3.81 -1.61 -2.21", "Cu 1.24 2.82 -2.15", "Cu -1.24 2.82 -2.15", "Cu 0.00 0.56 -2.17"]}, "heaped": {"shape": "three-dimensional", "raised_atoms": 1, "distances_between_neighbours_ang": [2.54, 2.54, 2.58, 2.58, 2.65, 2.66, 2.73, 2.83, 3.14], "each_atom's_nearest_in_the_slab_ang": ["Cu 2.52, Cu 2.64, Cu 2.74", "Cu 4.12", "Cu 2.52, Cu 2.64, Cu 2.74", "Cu 2.64, Cu 2.64, Cu 2.79", "Cu 2.59, Cu 2.59, Cu 2.77"], "heights_over_the_clean_slab's_highest_atom_but_H_ang": [2.1, 4.09, 2.1, 2.31, 2.2], "largest_move_of_a_slab_atom_but_H_ang": 0.18, "bader_charge_e": 1.54, "atoms'_Hirshfeld_moments_muB": [0.1, 0.0, -0.1, 0.0, 0.0], "moment_of_the_cell_muB": 0.0, "work_function_eV": 3.32, "binding_within_the_cluster_lifted_off_and_frozen_eV": 21.2, "binding_of_that_frozen_cluster_to_the_slab_eV": 10.33, "distance_to_its_periodic_image_ang": 6.8, "atoms_from_its_middle_ang": ["Ta -0.74 1.39 -0.46", "Ta -0.10 -0.06 1.53", "Ta 0.83 -1.33 -0.46", "Ta 1.81 1.05 -0.25", "Ta -1.81 -1.04 -0.36"], "nearest_slab_atoms_ang": ["Cu 1.78 -1.99 -2.71", "Cu -0.83 2.54 -2.71", "Cu -0.80 -1.97 -2.56", "Cu -2.11 0.29 -2.56", "Cu 0.43 0.25 -2.54", "Cu 1.68 2.46 -2.48", "Cu 2.97 0.22 -2.48", "Cu -3.32 -1.92 -2.52"]}}, "lone_adatom": {"binding_against_the_free_atom_eV": {"r²SCAN+rVV10": 4.08, "RPBE": 3.33, "PBEsol": 4.58}, "in_r²SCAN+rVV10": {"each_atom's_nearest_in_the_slab_ang": ["Cu 2.37, Cu 2.37, Cu 2.64, Cu 2.72"], "heights_over_the_clean_slab's_highest_atom_but_H_ang": [1.8], "largest_move_of_a_slab_atom_but_H_ang": 0.19, "bader_charge_e": 0.67, "atoms'_Hirshfeld_moments_muB": [1.8], "moment_of_the_cell_muB": 2.5, "work_function_eV": 4.0}}, "free_atom's_unpaired_electrons": {"r²SCAN+rVV10": 3.0, "RPBE": 3.0, "PBEsol": 3.0}, "bulk_metal_cohesive_energy_eV": {"r²SCAN+rVV10": 8.31, "RPBE": 7.48, "PBEsol": 8.93}, "clean_slab_in_r²SCAN+rVV10": {"work_function_eV": 4.93}, "other_runs": "Those of the lone adatom, the clean slab and the other references are in this pair's record of two atoms, and each smaller cluster's in its own.", "notes_on_the_results": {"doubts": ["With 3 Ta a reacted structure lies lower in r²SCAN+rVV10, so the intact ones that the energies use are only metastable."]}, "run_times": ["search for a cluster's structures on the learned potential PET-MAD-S v1.6.0 (69 atoms): 325 s on 8 vCPUs (AMD EPYC).", "search for a cluster's structures on the learned potential PET-OMat-S v1.0.0 (69 atoms): 189 s on 8 vCPUs (AMD EPYC).", "r²SCAN+rVV10 points of a first look at a cluster (first steps chosen on PET-MAD-S v1.6.0, corrected to them), in the DFT code, 7 runs (69 atoms): 72 to 228 s each on 8 vCPUs (AMD EPYC, Intel Xeon).", "r²SCAN+rVV10 points of a first look at a cluster (first steps chosen on PET-OMat-S v1.0.0, corrected to them), in the DFT code, 5 runs (69 atoms): 85 to 228 s each on 8 vCPUs (AMD EPYC, Intel Xeon).", "r²SCAN+rVV10 points that relax a cluster (first steps chosen on PET-OMat-S v1.0.0, corrected to them), in the DFT code (69 atoms): 45 s on 8 vCPUs (AMD EPYC).", "r²SCAN+rVV10 points that relax a cluster, with the search for lower states (first steps chosen on PET-MAD-S v1.6.0, corrected to them), in the DFT code, 3 runs (69 atoms): 1,360 to 2,161 s each on 16 vCPUs (AMD EPYC).", "RPBE points that relax a cluster, with the search for lower states (first steps chosen on PET-MAD-S v1.6.0, corrected to them), in the DFT code, 2 runs (69 atoms): 407 to 1,008 s each on 16 vCPUs (AMD EPYC, AMD EPYC 9755).", "PBEsol points that relax a cluster, with the search for lower states (first steps chosen on PET-MAD-S v1.6.0, corrected to them), in the DFT code, 2 runs (69 atoms): 312 to 388 s each on 16 vCPUs (AMD EPYC, Intel Xeon).", "r²SCAN+rVV10 single points of a cluster lifted off its slab, with the search for lower states, in the DFT code, 2 runs (5 atoms): 550 to 1,170 s each on 8 vCPUs (AMD EPYC 9755, Intel Xeon)."]}